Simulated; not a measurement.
{"property": "wetting of a surface by a metal: the energies of its first pseudomorphic layers", "metal": "Pt", "substrate": "Zr(0001)", "series": ["Whole layers on Zr(0001), by the metal", "Whole layers of Pt, by the substrate"], "slab": "The slab was cut from the bulk crystal, and its lowest 2 atoms are held. Its cell has 8 atoms.", "method": "Plane-wave PAW DFT in our DFT code, with a dipole correction, a 15×15 k-mesh and 0.15 eV of Gaussian smearing, from which the energies are extrapolated to none. r²SCAN+rVV10 (cutoff 570 eV) chose the structures. PBEsol (420 eV), rev-vdW-DF2 (420 eV) and RPBE (420 eV) relaxed those again wherever they give a value, with no wider search. Each of these has its own lattice constant, with r²SCAN+rVV10's c/a. r²SCAN+rVV10 in VASP (600 eV) gives single points on r²SCAN+rVV10's structures, for which two starts of the spins were tried. In our DFT code each final energy had a search for lower electronic states with collinear spins, which doesn't try every magnetic order. There is no spin–orbit, zero-point or thermal term, and no vibrations were calculated. The free atom is in each method's lowest state, which needn't be the real atom's.", "search": "Each layer has one atom in the face's smallest cell. It was relaxed from each deep hollow of the best stack so far. Each method then relaxed the best again from a shifted start with no symmetry, while the other places may be saddles. The buried layer began as the first, with its atom and the substrate's top one swapped. The face's smallest cell allows nothing with a longer period, such as a slightly denser or looser layer, a dislocation, a ripple, or an alloy or antiferromagnetic order within a layer, any of which could lie lower. The clean face is unreconstructed too, which favours wetting where the real one reconstructs.", "definitions": "A layer's energy is the best stack's with it less the best without it, for each atom, over the unstrained bulk metal. If the first is negative, a whole layer is lower than large islands on this bare surface, so the metal wets it in equilibrium. If it's positive, this pseudomorphic layer alone doesn't wet.", "known_errors": "This method missed our own mark against measurements. In r²SCAN+rVV10 the first layer's sign gave the observed growth in 29 of 35 pairs, and wrongly said 'wets' in 1 and 'does not wet' in 5, while guessing that metals alone are wetted gets 29. Most of the latter misses are cobalt's. Real growth needn't be in equilibrium, and no nitride or carbide was among those pairs. On twelve of their own faces, metals' layers, which should be zero, were within 0.04 eV of it (about 1% of their cohesive energies). The smallest cell can hold a layer that isn't stable. Growing a stack layer by layer can miss a lower one. ", "doubts": ["Some of these results are doubtful; see the notes after them."], "layers'_energies_over_the_bulk_metal_eV": {"layer 1": {"r²SCAN+rVV10": -1.12, "PBEsol": -1.02, "rev-vdW-DF2": -1.14, "RPBE": -1.28}, "layer 2": {"r²SCAN+rVV10": 1.06, "PBEsol": 1.03, "rev-vdW-DF2": 0.96, "RPBE": 0.91}, "layer 3": {"r²SCAN+rVV10": 0.47, "PBEsol": 0.47, "rev-vdW-DF2": 0.43, "RPBE": 0.42}}, "agreement_on_the_sign": {"layer 1": "all 4 methods agree", "layer 2": "all 4 methods agree", "layer 3": "all 4 methods agree"}, "first_layer's_change_of_the_surface_energy_J_per_m2": {"r²SCAN+rVV10": -1.97, "PBEsol": -1.87, "rev-vdW-DF2": -2.05, "RPBE": -2.23}, "first_layer's_binding_against_free_atoms_eV": {"r²SCAN+rVV10": 7.22, "PBEsol": 7.44, "rev-vdW-DF2": 7.04, "RPBE": 6.11, "r²SCAN+rVV10 in VASP": 7.23}, "first_layer_buried_under_the_substrate's_top_layer_over_lying_on_it_eV": {"r²SCAN+rVV10": -0.07, "PBEsol": -0.01, "rev-vdW-DF2": 0.03, "RPBE": 0.14, "r²SCAN+rVV10 in VASP": -0.06}, "free_atom's_unpaired_electrons": {"r²SCAN+rVV10": 2.0, "PBEsol": 2.0, "rev-vdW-DF2": 2.0, "RPBE": 2.0, "r²SCAN+rVV10 in VASP": 2.0}, "bulk_metal_cohesive_energy_eV": {"r²SCAN+rVV10": 6.11, "PBEsol": 6.41, "rev-vdW-DF2": 5.9, "RPBE": 4.83}, "in_r²SCAN+rVV10": {"surface_cell_ang": [[3.234, 0.0], [1.617, 2.8]], "bulk_metal": "fcc, with a = 3.926 Å", "principal_strains_of_the_layers_percent": {"against its own fcc (111)": [16.5, 16.5]}, "clean_slab": {"work_function_eV": 4.08}, "with 1 layer": {"neighbours_beneath_from_the_first_layer_up": ["3 Zr at 2.65 Å"], "top_layer's_other_places_over_this_one_eV": {"3 Zr at 2.67 Å, and straight above Zr at a depth of 4.49 Å": 0.18}, "Hirshfeld_moments_from_the_first_layer_up_muB": [0.0], "top_layer's_d_band_centre_within_-10_to_8_eV_of_the_Fermi_level_eV": -2.51, "work_function_eV": 4.41, "atoms_ang": ["Zr 0.000 0.000 2.000", "Zr 3.234 1.867 4.569", "Zr 0.004 0.000 7.166", "Zr 3.242 1.866 9.741", "Zr 0.009 -0.001 12.301", "Zr 3.245 1.866 14.858", "Zr 0.014 -0.002 17.461", "Zr 3.250 1.865 20.012", "Pt 6.484 3.732 21.894"]}, "with 2 layers": {"neighbours_beneath_from_the_first_layer_up": ["3 Zr at 2.60 Å", "3 Pt at 2.73 Å, and straight above Zr at a depth of 3.80 Å"], "top_layer's_other_places_over_this_one_eV": {"3 Pt at 2.74 Å, and straight above Zr at a depth of 6.50 Å": 0.14}, "Hirshfeld_moments_from_the_first_layer_up_muB": [0.0, 0.0], "top_layer's_d_band_centre_within_-10_to_8_eV_of_the_Fermi_level_eV": -1.42, "work_function_eV": 5.82, "atoms_ang": ["Zr 0.000 0.000 2.000", "Zr 3.234 1.867 4.569", "Zr -0.001 0.000 7.173", "Zr 3.231 1.868 9.737", "Zr -0.002 0.001 12.303", "Zr 3.231 1.868 14.873", "Zr -0.002 0.001 17.411", "Zr 3.232 1.868 20.110", "Pt 6.466 3.735 21.922", "Pt 8.082 4.669 23.910"]}, "with 3 layers": {"neighbours_beneath_from_the_first_layer_up": ["3 Zr at 2.69 Å", "3 Pt at 2.69 Å, and straight above Zr at a depth of 3.87 Å", "3 Pt at 2.59 Å, and straight above Pt at a depth of 3.73 Å"], "top_layer's_other_places_over_this_one_eV": {"3 Pt at 2.60 Å, and straight above Zr at a depth of 8.25 Å": 0.03}, "Hirshfeld_moments_from_the_first_layer_up_muB": [0.0, 0.0, 0.0], "top_layer's_d_band_centre_within_-10_to_8_eV_of_the_Fermi_level_eV": -2.03, "work_function_eV": 5.5, "atoms_ang": ["Zr 0.000 0.000 2.000", "Zr 3.234 1.867 4.569", "Zr 0.000 0.000 7.168", "Zr 3.234 1.867 9.740", "Zr 0.001 0.000 12.304", "Zr 3.235 1.866 14.864", "Zr 0.002 -0.001 17.459", "Zr 3.236 1.866 20.011", "Pt 6.469 3.733 21.948", "Pt 8.086 4.667 23.881", "Pt 11.320 6.534 25.677"]}, "with the buried layer": {"top_atoms_ang": ["Zr 3.234 1.867 14.905", "Zr 0.000 0.000 17.434", "Pt 3.234 1.867 19.620", "Zr 4.851 2.801 21.536"]}}, "notes_on_the_results": {"doubts": ["The program questioned the state or energy of the free atom in PBEsol (fractionally_occupied_shell) and the free atom in rev-vdW-DF2 (fractionally_occupied_shell).", "The clean slab is magnetic in r²SCAN+rVV10 and RPBE, which may be an artefact, and the energies there include whatever of that magnetism the metal quenches."]}, "run_times": ["r²SCAN+rVV10 relaxation of a bulk metal in our DFT code, 2 runs (1 to 2 atoms): 10 to 15 s each on 8 vCPUs (AMD EPYC).", "r²SCAN+rVV10 relaxation of a clean slab in our DFT code (8 atoms): 281 s on 16 vCPUs (AMD EPYC).", "r²SCAN+rVV10 relaxation of whole layers, with the search for lower states, in our DFT code, 8 runs (9 to 11 atoms): 882 to 1,395 s each on 8 vCPUs (AMD EPYC).", "r²SCAN+rVV10 relaxation of whole layers from a shifted start, with no symmetry, in our DFT code, 4 runs (9 to 11 atoms): 198 to 575 s each on 8 vCPUs (AMD EPYC).", "PBEsol relaxation of a bulk metal in our DFT code, 2 runs (1 to 2 atoms): 7 to 10 s each on 8 vCPUs (AMD EPYC).", "PBEsol relaxation of a clean slab in our DFT code (8 atoms): 15 s on 16 vCPUs (AMD EPYC).", "PBEsol relaxation of whole layers, with the search for lower states, in our DFT code, 4 runs (9 to 11 atoms): 209 to 378 s each on 8 vCPUs (AMD EPYC, Intel Xeon).", "PBEsol relaxation of whole layers from a shifted start, with no symmetry, in our DFT code, 4 runs (9 to 11 atoms): 47 to 186 s each on 8 vCPUs (AMD EPYC).", "rev-vdW-DF2 relaxation of a bulk metal in our DFT code, 2 runs (1 to 2 atoms): 9 to 14 s each on 8 vCPUs (AMD EPYC).", "rev-vdW-DF2 relaxation of a clean slab in our DFT code (8 atoms): 19 s on 16 vCPUs (AMD EPYC).", "rev-vdW-DF2 relaxation of whole layers, with the search for lower states, in our DFT code, 4 runs (9 to 11 atoms): 274 to 469 s each on 8 vCPUs (AMD EPYC, Intel Xeon).", "rev-vdW-DF2 relaxation of whole layers from a shifted start, with no symmetry, in our DFT code, 4 runs (9 to 11 atoms): 59 to 215 s each on 8 vCPUs (AMD EPYC).", "RPBE relaxation of a bulk metal in our DFT code, 2 runs (1 to 2 atoms): 8 to 9 s each on 8 vCPUs (AMD EPYC).", "RPBE relaxation of a clean slab in our DFT code (8 atoms): 21 s on 16 vCPUs (AMD EPYC).", "RPBE relaxation of whole layers, with the search for lower states, in our DFT code, 4 runs (9 to 11 atoms): 297 to 477 s each on 8 vCPUs (AMD EPYC).", "RPBE relaxation of whole layers from a shifted start, with no symmetry, in our DFT code, 4 runs (9 to 11 atoms): 168 to 195 s each on 8 vCPUs (AMD EPYC).", "r²SCAN+rVV10 single point of a clean slab, with the search for lower states, in our DFT code (8 atoms): 221 s on 16 vCPUs (AMD EPYC).", "r²SCAN+rVV10 states of a free atom in our DFT code (1 atoms): 323 s on 8 vCPUs (AMD EPYC).", "PBEsol single point of a clean slab, with the search for lower states, in our DFT code (8 atoms): 40 s on 16 vCPUs (AMD EPYC).", "PBEsol states of a free atom in our DFT code (1 atoms): 16 s on 8 vCPUs (AMD EPYC).", "rev-vdW-DF2 single point of a clean slab, with the search for lower states, in our DFT code (8 atoms): 49 s on 16 vCPUs (AMD EPYC).", "rev-vdW-DF2 states of a free atom in our DFT code (1 atoms): 41 s on 8 vCPUs (AMD EPYC).", "RPBE single point of a clean slab, with the search for lower states, in our DFT code (8 atoms): 95 s on 16 vCPUs (AMD EPYC).", "RPBE states of a free atom in our DFT code (1 atoms): 24 s on 8 vCPUs (AMD EPYC)."]}